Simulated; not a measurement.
{"formula": "Gd4CoAt5", "space_group": "P-1", "property": "magnetic ground state among collinear orders", "method": {"name": "r²SCAN+rVV10", "program": "dft", "known_error": "On metals of V to Ni other than oxides and halides in our tests, it told rightly whether a magnet has a net moment or is an antiferromagnet in 82 of 96, made strong magnets' net moments 14% too large on average, and gave moments to 13 of 22 that have no magnetic order."}, "notes": ["The moments are spins alone, and a site's is that within a sphere whose radius is about 0.4 of its atom's shortest bond.", "A label such as Gd1 counts that element's sites, in the structure's order.", "The values with spin–orbit coupling rest on a further run, with no atom moved and the spins started along c. All the others leave it out.", "Nearly all the compounds of At from which the hull is built are copies of like elements' compounds, so a missing competing phase is likelier than usual.", "Spin–orbit coupling, left out unless a result names it, is strong in At. In our r²SCAN tests it raised four astatides' formation energies by 0.2 eV per At atom, lowered KAtF₄'s by as much, and narrowed the astatides' gaps by up to 0.9 eV.", "Plain r²SCAN's moments in the antiferromagnetic metals that we tested were about right where the measured ones are large, but 1 to 2 μB too high where those are about 2 μB or less. Plain r²SCAN also gives moments, small or large, to many metals that have no magnetic order."], "caution": "Some of these results are doubtful; see the notes after them.", "values": {"magnetic_order": "antiferromagnetic", "kind_of_order_is_decided_in_this_method": false, "net_moment_μB_per_formula_unit": 0.0, "site_moments_μB": {"Gd1": [7.13, -7.13], "Gd2": [7.11, -7.11], "Co": [1.08, -1.08]}, "with_spin_orbit": {"sizes_of_spin_moments_μB": {"Gd": 7.09, "Co": 1.08}}, "without_it_on_the_same_k_points": {"sizes_of_spin_moments_μB": {"Gd": 7.12, "Co": 1.08}}, "list_of_orders": [{"order": "spins opposed in none of the Co–Co pairs at 4.25 Å, all of the Gd1–Gd1 pairs at 5.32 Å, none of the Gd2–Gd2 pairs at 5.37 Å, all of the Gd1–Gd2 pairs at 6.89 Å and all of the Co–Gd1 pairs at 2.54 Å", "energy_meV_per_magnetic_atom": -0.4}, {"order": "Co opposed to Gd (spins opposed in none of the Co–Co pairs at 4.25 Å, none of the Gd1–Gd1 pairs at 5.32 Å, none of the Gd2–Gd2 pairs at 5.37 Å, none of the Gd1–Gd2 pairs at 6.89 Å and all of the Co–Gd1 pairs at 2.54 Å)", "energy_meV_per_magnetic_atom": 0}, {"order": "spins opposed in none of the Co–Co pairs at 4.25 Å, all of the Gd1–Gd1 pairs at 5.32 Å, all of the Gd2–Gd2 pairs at 5.37 Å, all of the Gd1–Gd2 pairs at 6.89 Å and all of the Co–Gd1 pairs at 2.54 Å", "energy_meV_per_magnetic_atom": 0.4}, {"order": "the ground state's order (spins opposed in all of the Co–Co pairs at 4.25 Å, half of the Gd1–Gd1 pairs at 5.32 Å, all of the Gd2–Gd2 pairs at 5.37 Å, none of the Gd1–Gd2 pairs at 6.89 Å and all of the Co–Gd1 pairs at 2.54 Å)", "energy_meV_per_magnetic_atom": 21}]}, "structure": {"cell": {"a": 4.228, "b": 8.993, "c": 9.883, "alpha": 102.69, "beta": 102.18, "gamma": 91.17}, "sites": [["Gd", "2i", 0.1342, 0.0681, 0.2696], ["Gd", "2i", 0.472, 0.2037, 0.0004], ["Co", "1a", 0, 0, 0], ["At", "1c", 0, 0.5, 0], ["At", "2i", 0.3206, 0.6529, 0.6585], ["At", "2i", 0.3363, 0.1772, 0.6518]], "relaxed_in": "r²SCAN+rVV10", "starting_structure": "a guess, made by putting other elements into another crystal's structure, with its cell estimated from like compounds, by learned potentials and a fit to DFT's volumes"}, "ground_state": {"method": "r²SCAN+rVV10", "program": "dft", "energy_above_hull_meV_per_atom": 0}, "notes_on_the_results": {"notes": ["By their coarse meshes of k-points, the list's energies can be several meV off.", "The crystal's relaxation began in space group C2/m with 10 atoms in the primitive cell, and didn't keep that symmetry.", "The magnetic order is undecided, since the lowest states are too close to rank with confidence. One of them has a net moment of 30.2 μB per formula unit, and the values are for another. Co spins are opposed in all of the Co–Co pairs at 4.23 Å. Gd spins are opposed in all of the Gd2–Gd2 pairs at 3.68 Å and in none of the Gd1–Gd2 pairs at 3.69 Å.", "This is the lowest state found from 27 collinear starts. The list's distances and energies, per Gd or Co atom, are from rougher runs with fewer k-points, on the structure relaxed from parallel spins. With the two compared states relaxed and with the full k-points, this state lies 0.6 meV per Gd or Co atom below the state that parallel spins led to. The order that is lowest in the list ends 0.2 meV per Gd or Co atom above this one. Some spins of a parallel start turned over by themselves, so there is no relaxed parallel state to compare with. The list leaves out further states, from +1.1 up.", "This order ends lower than in the list, after a relaxation that strains the crystal by up to 1.1% and shifts atoms by up to 0.12 Å.", "The ground state's bands, in r²SCAN+rVV10, touch or overlap only slightly, and that functional can close a real gap."]}}